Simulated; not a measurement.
{"material": "Pm-3m BaSnO₃(100) on P4/nmm BaHfN₂(001)", "family": "junctions of semiconductors and insulators", "design": {"substrate": "BaHfN2", "film": "BaSnO3", "fit": 1}, "method": "One abrupt interface between two stoichiometric slabs in vacuum, at 0 K, with the film strained to the substrate. Each crystal was relaxed beforehand in r²SCAN+rVV10 in VASP. The learned potential PET-MAD ranked its faces and endings, and with D3 chose the arrangement, and but for a ferromagnet set the film's thinning and inner displacements and each slab's far face, which DFT holds as they are. r²SCAN+rVV10 in our DFT code (PAW, 480 eV, dipole correction) relaxed up to 6 Å on each side of the interface, and the same atoms of each slab alone, for up to three pairs of endings. The values are those of the pair with the highest work of separation less what its two cuts cost in the potential. Band edges are those of the unstrained bulk crystals in HSE06, plus any spin–orbit shift from r²SCAN in VASP, lined up by the atoms' potentials in each slab's middle, and followed to the interface along any field there.", "check_against_measurements": {"summary": "The valence offsets were compared with published measurements on 103 pairs, whatever face was measured, and the conduction offsets on 40, many of them derived from measured gaps. They were 0.91 and 0.93 eV off (root mean square). Half of the valence offsets were within 0.38 eV, but 19 missed by over 1 eV, and the worst by 3.9 eV. Sorted afterwards, those with a face that is said to be made neutral by a partly filled plane, or with a warning of a field, did no better than predicting no change, and those with a gap of over 6 eV were about 1.2 eV off. The work and the dipole are unchecked. About a fifth of the library was added after this comparison: most of its magnets, ordered alloys and semimetals, every crystal of over 24 atoms, and those with Pr, Nd or a noble gas.", "properties": {"valence offset": {"bar": "missed, with a mean error in a change of 0.92 eV, against a bar of 0.35 and 1.76 for predicting no change", "least_change_taken_as_resolved": "0.95 eV"}, "conduction offset": {"bar": "missed, with a mean error in a change of 0.70 eV, against a bar of 0.35 and 1.42 for predicting no change", "least_change_taken_as_resolved": "0.95 eV"}}}, "warnings": ["Nothing tests whether the two crystals would react, or whether this interface could be grown. Other faces, endings or oxygen contents can give very different values."], "substrate": {"formula": "BaHfN2", "space_group": "P4/nmm", "lattice_lengths_A": [4.123, 4.123, 8.356], "face": "(001)", "cells_in_the_ending": 1, "outer_planes_before_relaxing": "BaN, Hf at 2.2 Å, N₂ at 2.9 Å", "hse06_gap_eV": 2.14, "spin_orbit_coupling_included": true, "bare_ionisation_energy_eV": 2.51, "bare_electron_affinity_eV": 0.37}, "film": {"formula": "BaSnO3", "space_group": "Pm-3m", "lattice_lengths_A": [4.123, 4.123, 4.123], "face": "(100)", "cells_in_the_ending": 1, "outer_planes_before_relaxing": "SnO₂, BaO at 2.1 Å", "hse06_gap_eV": 2.58, "spin_orbit_coupling_included": true, "bare_ionisation_energy_eV": 6.91, "bare_electron_affinity_eV": 4.33}, "fit": "1 cell of BaSnO₃(100) on 1 of BaHfN₂(001), with [001] along [100], in 17.0 Å² and 49 atoms; the film is strained by +0.0% and +0.0% in the plane and +0.2% along its normal", "values": {"valence_offset_eV": -1.68, "conduction_offset_eV": -1.24, "work_of_separation_J_per_m2": 3.44, "shortest_distance_across_A": 2.15, "interface_dipole_eV": 2.71, "alignment": "staggered (type II), with the lower conduction edge in BaSnO₃ and the higher valence edge in BaHfN₂"}, "standard_errors": {}, "definitions": {"valence_offset_eV": "The film's valence edge less the substrate's.", "conduction_offset_eV": "The film's conduction edge less the substrate's.", "work_of_separation_J_per_m2": "The energy to part the interface into two relaxed slabs, with the film still strained.", "shortest_distance_across_A": "The shortest distance between an atom of the substrate and one of the film.", "interface_dipole_eV": "How far joining raises the film's levels against the substrate's, from where a common vacuum level puts them."}, "search": ["the learned potential PET-MAD, with D3's dispersion, relaxed 32 placings of 2 pairs of endings, and has a work of separation of 3.50 J/m² for this one", "BaHfN₂ ends, before relaxing and in one cell of its face, in BaN, Hf at 2.2 Å, N₂ at 2.9 Å", "BaSnO₃ ends, before relaxing and in one cell of its face, in SnO₂, BaO at 2.1 Å"], "other_endings": [], "bonding": "shortest distance across 2.15 Å (Sn–N, the film's atom first); contacts within 1.17 times their covalent radii and 0.7 Å of both atoms' shortest: Sn–N 5.9 per nm² at 2.15 Å, O–Ba 23.5 per nm² at 2.80 Å", "structure": {"cell_A": [[4.123, 0.0, 0.0], [0.0, 4.123, 0.0], [0.0, 0.0, 57.6]], "symbols": "Ba N Hf N N Hf N Ba Ba N Hf N N Hf N Ba Ba N Hf N N Hf N Ba Ba O Sn O O Ba O Sn O O Ba O Sn O O Ba O Sn O O Ba O Sn O O", "substrate_atoms": 24, "positions_from_the_learned_potential_A": [[0.0, 2.06, 7.24], [2.05, 4.12, 7.58], [2.06, 4.12, 9.55], [0.0, 4.12, 10.27], [2.06, 2.06, 10.27], [0.0, 2.06, 10.98], [0.0, 2.06, 12.96], [2.06, 0.0, 13.18], [0.0, 2.06, 15.71], [2.06, 0.0, 15.93], [2.06, 0.0, 17.91], [0.0, 0.0, 18.62], [2.06, 2.06, 18.62], [0.0, 2.06, 19.34], [0.0, 2.06, 21.32], [2.06, 0.0, 21.53], [0.0, 2.06, 24.06], [2.06, 0.0, 24.28], [2.07, 0.0, 26.26], [0.0, 0.0, 26.96], [2.07, 2.06, 26.96], [0.01, 2.06, 27.7], [0.01, 2.06, 29.63], [2.07, 0.0, 29.96], [2.08, 0.0, 50.24], [0.01, 2.06, 50.36], [0.01, 2.06, 48.32], [0.01, 0.0, 48.3], [2.07, 2.06, 48.3], [2.07, 0.0, 46.22], [0.01, 2.07, 46.25], [0.01, 2.07, 44.19], [0.01, 0.0, 44.19], [2.08, 2.07, 44.19], [2.08, 0.0, 42.12], [0.01, 2.07, 42.12], [0.01, 2.07, 40.06], [0.01, 0.0, 40.06], [2.08, 2.07, 40.06], [2.08, 0.0, 37.99], [0.01, 2.07, 37.99], [0.01, 2.06, 35.94], [0.01, 0.0, 35.91], [2.08, 2.06, 35.91], [2.07, 0.0, 33.92], [0.01, 2.07, 33.86], [0.01, 2.06, 31.79], [0.01, 0.0, 31.81], [2.07, 2.06, 31.81]], "relaxed_positions_A": [[0.0, 2.06, 7.24], [2.05, 4.12, 7.58], [2.06, 4.12, 9.55], [0.0, 4.12, 10.27], [2.06, 2.06, 10.27], [0.0, 2.06, 10.98], [0.0, 2.06, 12.96], [2.06, 0.0, 13.18], [0.0, 2.06, 15.71], [2.06, 0.0, 15.93], [2.06, 0.0, 17.91], [0.0, 0.0, 18.62], [2.06, 2.06, 18.62], [0.0, 2.06, 19.34], [0.0, 2.06, 21.32], [2.06, 0.0, 21.53], [0.0, 2.06, 24.06], [2.06, 0.0, 24.28], [2.06, 0.0, 26.26], [0.0, 0.0, 26.96], [2.06, 2.06, 26.96], [0.0, 2.06, 27.69], [0.0, 2.06, 29.64], [2.07, 0.0, 29.95], [2.07, -0.0, 50.24], [0.0, 2.06, 50.36], [0.01, 2.06, 48.32], [0.01, -0.0, 48.3], [2.07, 2.06, 48.3], [2.07, -0.0, 46.22], [0.01, 2.06, 46.25], [0.01, 2.06, 44.19], [0.01, 0.0, 44.19], [2.07, 2.06, 44.19], [2.07, 0.0, 42.12], [0.01, 2.06, 42.12], [0.01, 2.06, 40.05], [0.01, 0.0, 40.05], [2.07, 2.06, 40.05], [2.07, 0.0, 37.99], [0.01, 2.06, 37.99], [0.01, 2.06, 35.93], [0.01, 0.0, 35.94], [2.07, 2.06, 35.94], [2.07, 0.0, 33.9], [0.01, 2.06, 33.87], [0.01, 2.06, 31.79], [0.01, 0.0, 31.85], [2.07, 2.06, 31.85]], "largest_force_eV_per_A": 0.027}, "run_times": ["structure search with the learned potential PET-MAD and D3 (49 atoms): 151 s on 16 vCPUs (AMD EPYC).", "r²SCAN+rVV10 potentials and edges of a bulk crystal in our DFT code, 2 runs (5 to 8 atoms): 6 to 8 s each on 16 vCPUs (AMD EPYC).", "HSE06 band edges of a bulk crystal in our DFT code, 2 runs (5 to 8 atoms): 6 to 8 s each on 16 vCPUs (AMD EPYC, Intel Xeon).", "r²SCAN+rVV10 relaxation of a slab in our DFT code, 3 runs (24 to 49 atoms): 18 to 129 s each on 16 vCPUs (AMD EPYC, Intel Xeon).", "r²SCAN+rVV10 single point of a slab in our DFT code, 3 runs (24 to 49 atoms): 19 to 82 s each on 16 vCPUs (Intel Xeon)."]}